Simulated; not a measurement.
{"series": "The (41-52) twin boundary in WC type crystals", "what_changes": "the crystal", "about": "These values are gathered from the members' own records, and the series may have further members that aren't given here. A pair of members is compared in the methods that have both. The methods disagree on it if two put it in opposite orders, each by more than any stated margin, and it's otherwise too close to tell if one is within that margin. Signs are counted likewise. A percentage is null where the mean size is within the margin. Agreement between methods doesn't show that they're right.", "quantities": [{"quantity": "the boundary's energy, in J/m²", "methods_and_checks": ["DFT at 0 K in the DFT code, on the lowest form that a search with potentials found, but for any that was set aside. r²SCAN relaxed it, and PBEsol and RPBE are single points, scaled to their own bulk volumes. The boundary has the crystal's own composition. The parted faces keep the boundary's repeat, with no larger reconstruction, and may keep part of the boundary. A larger repeat or a further search may find a weaker cut. Our energies of conducting compounds' boundaries have no lab check, as we found no usable measurement."], "members": [{"member": "MoP", "r²SCAN": 1.898, "PBEsol": 1.919, "RPBE": 1.708}, {"member": "TaN", "note": "Few or none of the search's random starts led straight to this form, so a lower one may well exist.", "r²SCAN": 3.314, "PBEsol": 3.266, "RPBE": 2.818}, {"member": "WC", "r²SCAN": 3.919, "PBEsol": 3.917, "RPBE": 3.605}], "agreement": {"margin": 0.02, "all methods": {"on_each_member's_sign": {"agree": 3, "disagree": 0}, "on_each_pair's_order": {"agree": 3, "disagree": 0}}, "PBEsol against r²SCAN": {"on_each_member's_sign": {"agree": 3, "disagree": 0}, "on_each_pair's_order": {"agree": 3, "disagree": 0}, "mean_difference": -0.00967, "mean_absolute_difference_as_percent_of_the_mean_size": 0.8, "mean_absolute_difference_in_changes_between_members_as_percent_of_their_mean_size": 3.4}, "RPBE against r²SCAN": {"on_each_member's_sign": {"agree": 3, "disagree": 0}, "on_each_pair's_order": {"agree": 3, "disagree": 0}, "mean_difference": -0.333, "mean_absolute_difference_as_percent_of_the_mean_size": 11.0, "mean_absolute_difference_in_changes_between_members_as_percent_of_their_mean_size": 15.1}}}, {"quantity": "the work of separation, in J/m²", "methods_and_checks": ["DFT at 0 K in the DFT code, on the lowest form that a search with potentials found, but for any that was set aside. r²SCAN relaxed it, and PBEsol and RPBE are single points, scaled to their own bulk volumes. The boundary has the crystal's own composition. The parted faces keep the boundary's repeat, with no larger reconstruction, and may keep part of the boundary. A larger repeat or a further search may find a weaker cut. Our energies of conducting compounds' boundaries have no lab check, as we found no usable measurement."], "members": [{"member": "MoP", "r²SCAN": 2.89, "PBEsol": 3.28, "RPBE": 2.37}, {"member": "TaN", "note": "Few or none of the search's random starts led straight to this form, so a lower one may well exist.", "r²SCAN": 3.42, "PBEsol": 3.7, "RPBE": 2.77}, {"member": "WC", "r²SCAN": 4.45, "PBEsol": 4.76, "RPBE": 3.69}], "agreement": {"margin": 0.04, "all methods": {"on_each_member's_sign": {"agree": 3, "disagree": 0}, "on_each_pair's_order": {"agree": 3, "disagree": 0}}, "PBEsol against r²SCAN": {"on_each_member's_sign": {"agree": 3, "disagree": 0}, "on_each_pair's_order": {"agree": 3, "disagree": 0}, "mean_difference": 0.327, "mean_absolute_difference_as_percent_of_the_mean_size": 9.1, "mean_absolute_difference_in_changes_between_members_as_percent_of_their_mean_size": 7.1}, "RPBE against r²SCAN": {"on_each_member's_sign": {"agree": 3, "disagree": 0}, "on_each_pair's_order": {"agree": 3, "disagree": 0}, "mean_difference": -0.643, "mean_absolute_difference_as_percent_of_the_mean_size": 17.9, "mean_absolute_difference_in_changes_between_members_as_percent_of_their_mean_size": 15.4}}}, {"quantity": "the excess volume, in Å³/Å²", "methods_and_checks": ["DFT at 0 K in the DFT code, on the lowest form that a search with potentials found, but for any that was set aside. r²SCAN relaxed it, and PBEsol and RPBE are single points, scaled to their own bulk volumes. The boundary has the crystal's own composition. The parted faces keep the boundary's repeat, with no larger reconstruction, and may keep part of the boundary. A larger repeat or a further search may find a weaker cut. Our energies of conducting compounds' boundaries have no lab check, as we found no usable measurement."], "members": [{"member": "MoP", "r²SCAN": 0.34}, {"member": "TaN", "note": "Few or none of the search's random starts led straight to this form, so a lower one may well exist.", "r²SCAN": 0.6}, {"member": "WC", "r²SCAN": 0.23}]}]}